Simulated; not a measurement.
{"property": "nucleation of a metal on a surface: a small cluster, flat against heaped", "metal": "Sb", "atoms": 6, "substrate": "monolayer MoSe₂", "series": ["Sb clusters on monolayer MoSe₂, by the number of atoms", "Clusters of 6 atoms on monolayer MoSe₂, by the metal", "Clusters of 6 Sb atoms, by the substrate"], "slab": "It's one free-standing layer. Its cell has 48 atoms.", "method": "Plane-wave PAW DFT, with a dipole correction, a 2×2 k-mesh and 0.03 eV of Gaussian smearing, from which the energies are extrapolated to none. r²SCAN+rVV10 (cutoff 450 eV) chose the structures. PBEsol (420 eV) and rev-vdW-DF2 (420 eV) relaxed those again wherever they give a value, with no wider search. Each of these has its own lattice constant. HSE06+D3(BJ) (420 eV) gives single points on r²SCAN+rVV10's structures. In the DFT code each final energy had a search for lower electronic states with collinear spins, which doesn't try every magnetic order. There is no spin–orbit, zero-point or thermal term, and no vibrations were calculated. The free atom is in each method's lowest state, which needn't be the real atom's.", "search": "The learned potentials PET-MAD-S v1.6.0 and PET-OMat-S v1.0.0 (with D3) and a third one relaxed 490 random, grown and altered starts, and any that split or came within 4.3 Å of its periodic image was dropped. r²SCAN+rVV10 at 450 eV on a 1×1 k-mesh shifted off Γ began to relax 20 of their low structures, and went on with 6, of which 4 had the full settings. A potential also chose some of the relaxations' steps, but every structure here ends on DFT's own forces (at most 0.06 eV/Å, or 0.08 in the other relaxed methods). In PBEsol the lone adatom is a lower one, at another site or spin than the one that is printed, from a separate search for its diffusion in the same cell. The clusters had no such search, so that is left out of the agreement on the binding's sign.", "definitions": "A cluster is heaped if an atom sits on top of others, or stands over 1.2 Å above one and clearly further from the slab, so an upright one counts. Any other is called flat, and can be tilted, puckered or even three-dimensional. Either may be a saddle. One under which a bond of the slab has parted counts apart, as reacted. Reactions, alloying and defects weren't searched for. But for their difference, the energies are of the lower of flat and heaped, and a positive binding is a gain.", "known_errors": "This method missed our own marks against measurements. In r²SCAN+rVV10, dimers' binding on metals had a median error of 47% (0.09 eV; always guessing the measured median gives 34%), too strong in 6 of 14, with the right sign in 10 of 11 changes over 0.1 eV. Lone atoms' binding, nearly all on metals, had a median error of 26% (0.53 eV; always guessing the measured median gives 15%), too strong in 21 of 26, with the right sign in 48 of 62 changes over 0.1 eV. Whether the flat cluster of six is the lower gave the observed wetting in 50 of 59 pairs, and wrongly said 'wets' in 9 and 'does not wet' in 0, while guessing that metals alone are wetted gets 50. No nitride, silica or passivated face was among these. A search of twice the effort from another seed, on 25 random pairs of this sort, ended over 0.1 eV lower for 8 of 129 structures and as much higher for 1 (by at most 1.2 eV, or 11% of that one's binding against free atoms). It found 6 forms that the first hadn't, and missed 3. With a denser mesh (and a metal one layer thicker) or a wider sheet, the binding per atom of 12 clusters of four against free atoms moved by at most 0.09 eV (2%). Heaped less flat moved by at most 0.11 eV (10% of its mean size), but for one case whose new search missed the lowest heap, by 2.0 eV.", "note": "Its flat form's atoms differ in height by 1.1 Å, so that form isn't a level layer.", "energies_eV": {"heaped less flat, for the whole cluster (positive if flat is lower)": {"r²SCAN+rVV10": -1.88, "PBEsol": -1.83, "rev-vdW-DF2": -1.61, "HSE06+D3(BJ)": -1.81}, "binding per atom, against lone adatoms": {"r²SCAN+rVV10": 2.1, "PBEsol": 2.33, "rev-vdW-DF2": 2.2, "HSE06+D3(BJ)": 2.07}, "binding of the last atom, against a lone adatom": {"r²SCAN+rVV10": 2.55, "PBEsol": 2.84, "rev-vdW-DF2": 2.65}, "binding per atom, against free atoms": {"r²SCAN+rVV10": 2.37, "PBEsol": 2.66, "rev-vdW-DF2": 2.52, "HSE06+D3(BJ)": 2.56}, "binding against two clusters, of 4 and 2 atoms": {"r²SCAN+rVV10": 1.35, "PBEsol": 1.47, "rev-vdW-DF2": 1.18, "HSE06+D3(BJ)": 1.5}, "binding against two clusters, of 3 and 3 atoms": {"r²SCAN+rVV10": 2.51, "PBEsol": 2.74, "rev-vdW-DF2": 2.4}}, "agreement_on_the_sign": {"heaped less flat, for the whole cluster (positive if flat is lower)": "all 4 methods agree", "binding per atom, against lone adatoms": "all 3 methods agree"}, "structures_in_r²SCAN+rVV10": {"surface_cell_ang": [[13.22, 0.0], [6.61, 11.44]], "flat": {"shape": "three-dimensional", "raised_atoms": 0, "distances_between_neighbours_ang": [2.66, 2.66, 2.68, 2.95, 2.95, 2.95, 2.96], "each_atom's_nearest_in_the_slab_ang": ["Se 4.44", "Se 3.37", "Se 4.23", "Se 3.54", "Se 3.96", "Se 3.34"], "heights_over_the_clean_slab's_highest_atom_but_H_ang": [4.14, 3.04, 3.96, 3.27, 3.72, 3.12], "largest_move_of_a_slab_atom_but_H_ang": 0.02, "bader_charge_e": 0.16, "atoms'_Hirshfeld_moments_muB": [0.0, 0.0, 0.3, -0.3, 0.3, -0.3], "moment_of_the_cell_muB": 0.0, "highest_filled_and_lowest_empty_level_on_the_mesh_from_the_vacuum_eV": [-5.2, -4.13], "binding_within_the_cluster_lifted_off_and_frozen_eV": 11.19, "binding_of_that_frozen_cluster_to_the_slab_eV": 1.13, "distance_to_its_periodic_image_ang": 7.0, "atoms_from_its_middle_ang": ["Sb 1.21 -0.05 0.60", "Sb -1.24 0.06 -0.50", "Sb -1.18 2.87 0.42", "Sb 1.39 2.76 -0.27", "Sb -1.39 -2.82 0.18", "Sb 1.20 -2.83 -0.42"], "nearest_slab_atoms_ang": ["Se 1.25 -1.64 -3.54", "Se -0.40 1.23 -3.55", "Se 1.25 4.08 -3.56", "Se -2.06 -1.65 -3.54"]}, "heaped": {"shape": "three-dimensional", "raised_atoms": 2, "distances_between_neighbours_ang": [2.85, 2.85, 2.87, 2.87, 2.87, 2.87, 2.88, 2.89, 2.89], "each_atom's_nearest_in_the_slab_ang": ["Se 3.66", "Se 6.05", "Se 6.02", "Se 3.66", "Se 3.69", "Se 3.69"], "heights_over_the_clean_slab's_highest_atom_but_H_ang": [3.38, 5.87, 5.86, 3.38, 3.37, 3.37], "largest_move_of_a_slab_atom_but_H_ang": 0.01, "bader_charge_e": 0.12, "atoms'_Hirshfeld_moments_muB": [0.0, 0.0, 0.0, 0.0, 0.0, 0.0], "moment_of_the_cell_muB": 0.0, "highest_filled_and_lowest_empty_level_on_the_mesh_from_the_vacuum_eV": [-5.36, -3.78], "binding_within_the_cluster_lifted_off_and_frozen_eV": 13.29, "binding_of_that_frozen_cluster_to_the_slab_eV": 0.91, "distance_to_its_periodic_image_ang": 9.3, "atoms_from_its_middle_ang": ["Sb -1.97 0.51 -0.83", "Sb -1.24 -0.72 1.66", "Sb 1.25 0.72 1.66", "Sb -0.54 -1.96 -0.83", "Sb 0.54 1.96 -0.83", "Sb 1.96 -0.51 -0.83"], "nearest_slab_atoms_ang": ["Se 0.78 -1.45 -4.20", "Se -0.87 1.41 -4.20", "Se 2.45 1.41 -4.20", "Se -2.53 -1.46 -4.20", "Se 4.09 -1.45 -4.20", "Se 0.79 4.27 -4.20", "Se -0.87 -4.31 -4.20", "Se -4.17 1.40 -4.20"]}}, "states_in_HSE06+D3(BJ)": {"flat": {"moment_of_the_cell_muB": 0.0, "highest_filled_and_lowest_empty_level_on_the_mesh_from_the_vacuum_eV": [-5.31, -3.97]}, "heaped": {"moment_of_the_cell_muB": 0.0, "highest_filled_and_lowest_empty_level_on_the_mesh_from_the_vacuum_eV": [-5.54, -3.6]}, "clean slab": {"band_edges_from_the_vacuum_on_a_3x3_mesh_through_Gamma_eV": [-5.72, -3.81]}, "D3's_part_of_heaped_less_flat_which_can_jump_with_coordination_eV": 0.38}, "lone_adatom": {"binding_against_the_free_atom_eV": {"r²SCAN+rVV10": 0.27, "PBEsol": 0.33, "rev-vdW-DF2": 0.33, "HSE06+D3(BJ)": 0.49}, "in_r²SCAN+rVV10": {"each_atom's_nearest_in_the_slab_ang": ["Se 3.69"], "heights_over_the_clean_slab's_highest_atom_but_H_ang": [3.16], "largest_move_of_a_slab_atom_but_H_ang": 0.0, "bader_charge_e": 0.06, "atoms'_Hirshfeld_moments_muB": [2.7], "moment_of_the_cell_muB": 3.0, "highest_filled_and_lowest_empty_level_on_the_mesh_from_the_vacuum_eV": [-5.46, -3.86]}}, "free_atom's_unpaired_electrons": {"r²SCAN+rVV10": 3.0, "PBEsol": 3.0, "rev-vdW-DF2": 3.0, "HSE06+D3(BJ)": 3.0}, "clean_slab_in_r²SCAN+rVV10": {"band_edges_from_the_vacuum_on_a_3x3_mesh_through_Gamma_eV": [-5.58, -4.01]}, "other_runs": "Those of the lone adatom, the clean slab and the other references are in this pair's record of two atoms, and each smaller cluster's in its own.", "run_times": ["relaxations with a learned potential, and not DFT, 5 runs (54 atoms): 1 to 27 s each on one shared H100.", "search for a cluster's structures on the learned potential PET-MAD-S v1.6.0 (54 atoms): 216 s on 8 vCPUs (Intel Xeon).", "search for a cluster's structures on the learned potential PET-OMat-S v1.0.0 (54 atoms): 225 s on 8 vCPUs (AMD EPYC).", "r²SCAN+rVV10 points of a first look at a cluster, in the DFT code, 10 runs (54 atoms): 11 to 18 s each on one H100.", "r²SCAN+rVV10 points of a first look at a cluster (first steps chosen on PET-MAD-S v1.6.0, corrected to them), in the DFT code, 6 runs (54 atoms): 17 to 27 s each on one H100.", "r²SCAN+rVV10 points of a first look at a cluster (first steps chosen on PET-OMat-S v1.0.0, corrected to them), in the DFT code, 4 runs (54 atoms): 16 to 21 s each on one H100.", "r²SCAN+rVV10 points that relax a cluster, in the DFT code (54 atoms): 9 s on one H100.", "r²SCAN+rVV10 points that relax a cluster, with the search for lower states (first steps chosen on PET-MAD-S v1.6.0, corrected to them), in the DFT code (54 atoms): 36 s on one H100.", "r²SCAN+rVV10 points that relax a cluster, with the search for lower states, in the DFT code, 2 runs (54 atoms): 25 to 70 s each on one H100.", "r²SCAN+rVV10 points that relax a cluster, with the search for lower states (first steps chosen on PET-OMat-S v1.0.0, corrected to them), in the DFT code (54 atoms): 28 s on one H100.", "PBEsol points that relax a cluster, with the search for lower states, in the DFT code, 2 runs (54 atoms): 16 to 19 s each on one H100.", "rev-vdW-DF2 points that relax a cluster, with the search for lower states, in the DFT code, 2 runs (54 atoms): 15 to 24 s each on one H100.", "HSE06+D3(BJ) single point of a cluster on its slab, with the search for lower states, in the DFT code, 2 runs (54 atoms): 49 to 108 s each on one H100.", "r²SCAN+rVV10 single points of a cluster lifted off its slab, with the search for lower states, in the DFT code, 2 runs (6 atoms): 12 to 13 s each on one H100."]}